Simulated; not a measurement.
{"property": "energy of slip along a plane", "host": "NiSi2", "host_structure": "fluorite-type", "slip": "slip by 1/2[1 -1 0] on (1 1 1)", "condition": "−2% of biaxial strain", "series": ["The slip by 1/2[1 -1 0] on (1 1 1) in fluorite-type NiSi2, by biaxial strain"], "definition": "It's the generalised stacking-fault energy: the excess over the perfect crystal, for each unit of area, as the crystal above a plane slips on that below. Its highest value is the unstable fault energy, and isn't a dislocation's Peierls barrier. On the straight path the atoms and the cell relax only along the normal. Its second half mirrors its first. On the free path they also relax sideways, at right angles to the vector. No atom relaxes along the vector, and the plane keeps its smallest cell, so a lower route may exist. Where the plane has unlike gaps between its layers of atoms, the curve is for one of them, which the structure shows. The strain lies in the fault's plane, and the crystal is free along the normal.", "method": "r²SCAN, with plane waves and PAW, in a leaning periodic cell of 21 atoms with no vacuum, and one slip plane in its 22 Å. The learned potential PET-MAD mapped 143 shifts, up to 1.3 Å to either side of the straight path, in the unstrained neutral crystal. Its lowest route gave the free path's starts. The plane waves faded out smoothly about a cutoff of 480 eV, with Gaussian smearing of 0.2 eV, and energies are taken to zero width. It was relaxed on 15×15×3 k-points, and its energy is on 22×22×4. The DFT code's search for lower electronic states ran on each final structure, and included magnetic ones. PBEsol, RPBE and LDA repeated the highest points as single points on r²SCAN's structures, at 360, 360 and 360 eV. The structures were scaled by 1.001 for PBEsol, 1.017 for RPBE and 0.993 for LDA, which brings the pure host to that functional's own volume. There is no spin–orbit coupling, and no vibration or temperature. Neighbours are listed out to 2.85 Å, or to 1.22 times the nearest one's distance if that is more.", "known_errors": "The energy of slip hasn't been checked against measurements. Cells half as long again moved six curves' tops by 0.3% on average. A search on a wider grid, with about four times the points, found no lower unbroken path for any of 20 curves drawn at random. The effect of strain or of carriers hasn't been checked against measurements.", "doubts": ["Some of these results are doubtful; see the notes after them."], "geometry_r2SCAN": {"vector_in_the_printed_cells_ang": [1.866, -3.232, 0.0], "its_length_ang": 3.732, "gap_between_the_atomic_planes_ang": 1.523}, "straight_path": {"highest_energy_mJ_per_m2": {"r2SCAN": 947, "PBEsol": 1010, "RPBE": 867, "LDA": 999}, "agreement": "The methods agree on the sign. They span 143, or 15% of their mean size.", "its_share_of_the_vector": 0.39, "steepest_slope_r2SCAN_GPa": 12.68, "curve_r2SCAN": {"share_of_the_vector": [0.071, 0.143, 0.214, 0.286, 0.357, 0.39, 0.429, 0.5], "energy_mJ_per_m2": [89.2, 345, 674, 878, 941, 947, 944, 937], "restoring_stress_GPa": [6.64, 12.08, 11.39, 4.53, 0.91, 0.12, -0.28, 0.0], "expansion_along_the_normal_ang": [-0.01, 0.01, 0.1, 0.28, 0.43, 0.48, 0.52, 0.54], "shortest_distance_across_the_plane_ang": ["Si–Ni 2.37", "Si–Si 2.36", "Si–Si 2.32", "Si–Si 2.36", "Si–Si 2.41", "Si–Si 2.42", "Si–Si 2.43", "Si–Si 2.44"]}, "at_the_highest_point_r2SCAN": {"on_the_coarser_mesh_mJ_per_m2": 951, "nearest_inequivalent_atoms": [{"element": "Ni", "height_ang": -5.02, "neighbours_ang": "3 Si at 2.290, 4 Si at 2.311, 1 Si at 2.407", "bader_charge_e": -1.12}, {"element": "Si", "height_ang": -4.19, "neighbours_ang": "1 Ni at 2.255, 3 Ni at 2.310, 3 Si at 2.669, 3 Si at 2.689", "bader_charge_e": 0.61}, {"element": "Si", "height_ang": -2.61, "neighbours_ang": "3 Ni at 2.260, 1 Ni at 2.407, 3 Si at 2.653, 3 Si at 2.669", "bader_charge_e": 0.64}, {"element": "Ni", "height_ang": -1.93, "neighbours_ang": "1 Si at 2.255, 3 Si at 2.260, 3 Si at 2.323", "bader_charge_e": -1.06}, {"element": "Si", "height_ang": -1.06, "neighbours_ang": "3 Ni at 2.323, 1 Si at 2.421, 3 Si at 2.653", "bader_charge_e": 0.35}], "cell_ang": [[3.732, 0.0, 0.0], [1.866, 3.232, 0.0], [-1.138, -0.183, 22.58]], "atoms_ang": ["Si 0.000 0.000 0.529", "Ni 1.866 1.077 1.333", "Si 3.732 2.155 2.146", "Si 1.866 1.077 3.684", "Ni 3.732 2.155 4.460", "Si 0.000 0.000 5.292", "Si 3.732 2.155 6.867", "Ni 0.000 0.000 7.547", "Si 1.866 1.077 8.414", "Si 2.594 1.972 10.543", "Ni 4.460 3.049 11.410", "Si 0.728 0.894 12.091", "Si 4.460 3.049 13.665", "Ni 0.728 0.894 14.498", "Si 2.594 1.972 15.274", "Si 0.728 0.894 16.812", "Ni 2.594 1.972 17.625", "Si 4.460 3.049 18.429", "Si 2.594 1.972 19.959", "Ni 4.460 3.049 20.769", "Si 0.728 0.894 21.579"]}}, "free_path": {"highest_energy_mJ_per_m2": {"r2SCAN": 682, "PBEsol": 763, "RPBE": 637, "LDA": 749}, "agreement": "The methods agree on the sign. They span 126, or 18% of their mean size.", "its_share_of_the_vector": 0.76, "curve_r2SCAN": {"share_of_the_vector": [0.071, 0.143, 0.214, 0.286, 0.357, 0.429, 0.5, 0.571, 0.643, 0.714, 0.76, 0.786, 0.857, 0.929], "energy_mJ_per_m2": [87.8, 331, 649, 620, 506, 427, 399, 427, 506, 620, 682, 649, 331, 87.8], "restoring_stress_GPa": [6.44, 11.47, 10.74, -4.32, -3.78, -2.01, 0.0, 2.01, 3.78, 4.32, 1.77, -10.74, -11.47, -6.44], "expansion_along_the_normal_ang": [-0.01, 0.0, 0.1, 0.51, 0.6, 0.65, 0.66, 0.65, 0.6, 0.51, 0.37, 0.1, 0.0, -0.01], "move_to_the_side_ang": [-0.01, -0.03, -0.18, -0.84, -1.0, -1.06, -1.08, -1.06, -1.0, -0.84, -0.64, -0.18, -0.03, -0.01], "shortest_distance_across_the_plane_ang": ["Ni–Si 2.37", "Si–Si 2.38", "Si–Si 2.32", "Si–Si 2.37", "Si–Si 2.37", "Si–Si 2.36", "Si–Si 2.36", "Si–Si 2.36", "Si–Si 2.37", "Si–Si 2.37", "Si–Si 2.35", "Si–Si 2.32", "Si–Si 2.38", "Ni–Si 2.37"]}, "at_the_highest_point_r2SCAN": {"on_the_coarser_mesh_mJ_per_m2": 684, "nearest_inequivalent_atoms": [{"element": "Ni", "height_ang": -4.96, "neighbours_ang": "3 Si at 2.293, 3 Si at 2.308, 1 Si at 2.318, 1 Si at 2.394", "bader_charge_e": -1.12}, {"element": "Si", "height_ang": -4.14, "neighbours_ang": "1 Ni at 2.265, 3 Ni at 2.308, 2 Si at 2.658, 1 Si at 2.678, 3 Si at 2.689", "bader_charge_e": 0.61}, {"element": "Si", "height_ang": -2.57, "neighbours_ang": "2 Ni at 2.262, 1 Ni at 2.270, 1 Ni at 2.394, 2 Si at 2.637, 1 Si at 2.649, 2 Si at 2.658, 1 Si at 2.678", "bader_charge_e": 0.64}, {"element": "Ni", "height_ang": -1.87, "neighbours_ang": "3 Si at 2.263, 1 Si at 2.270, 1 Si at 2.295, 2 Si at 2.316", "bader_charge_e": -1.07}, {"element": "Si", "height_ang": -1.04, "neighbours_ang": "1 Ni at 2.295, 2 Ni at 2.316, 1 Si at 2.353, 2 Si at 2.637, 1 Si at 2.649", "bader_charge_e": 0.37}, {"element": "Ni", "height_ang": 4.96, "neighbours_ang": "3 Si at 2.292, 3 Si at 2.308, 1 Si at 2.318, 1 Si at 2.394", "bader_charge_e": -1.12}], "cell_ang": [[3.732, 0.0, 0.0], [1.866, 3.232, 0.0], [-0.998, -1.697, 22.479]], "atoms_ang": ["Si 3.839 0.062 0.578", "Ni 1.973 1.139 1.385", "Si 3.839 2.217 2.196", "Si 1.971 1.138 3.732", "Ni 3.838 2.216 4.514", "Si 3.837 0.060 5.341", "Si 3.823 2.207 6.909", "Ni 3.827 0.055 7.606", "Si 1.948 1.125 8.436", "Si 2.868 0.536 10.520", "Ni 0.989 1.605 11.350", "Si 0.994 -0.547 12.047", "Si 0.979 1.600 13.614", "Ni 0.978 -0.556 14.441", "Si 2.844 0.522 15.224", "Si 0.977 -0.557 16.760", "Ni 2.843 0.521 17.571", "Si 0.977 1.598 18.378", "Si 2.842 0.520 19.907", "Ni 0.976 1.598 20.717", "Si 0.976 -0.557 21.528"]}}, "perfect_crystal_r2SCAN": {"space_group": "Fm-3m (225)", "unstrained_cell_to_which_the_indices_refer": {"a_ang": 5.386, "b_ang": 5.386, "c_ang": 5.386, "alpha": 90.0, "beta": 90.0, "gamma": 90.0}, "bulk_modulus_at_fixed_shape_and_sites_GPa": 162, "stress_xx_yy_zz_GPa_tension_positive": [-6.6, -6.6, 0.0], "atoms": [{"element": "Si", "neighbours_ang": "3 Ni at 2.305, 1 Ni at 2.340, 3 Si at 2.639, 3 Si at 2.705", "bader_charge_e": 0.54}, {"element": "Ni", "neighbours_ang": "6 Si at 2.305, 2 Si at 2.340", "bader_charge_e": -1.07}]}, "notes_on_the_results": {"doubts": ["The free path has a cusp or a jump between two of its points, so its true top may lie between them."]}, "run_times": ["r²SCAN relaxation of the perfect crystal, in the DFT code (3 atoms): 17 s on 8 vCPUs (AMD EPYC).", "a search of paths of slip on the learned potential PET-MAD (12 atoms): 30 s on 16 vCPUs (Intel Xeon).", "r²SCAN single points of the perfect crystal, in the DFT code (21 atoms): 549 s on 8 vCPUs (AMD EPYC 9755).", "r²SCAN relaxations and single points along a slip, in the DFT code, 10 runs (21 atoms): 567 to 1,168 s each on 16 vCPUs (AMD EPYC 9755, Intel Xeon 6975P-C).", "r²SCAN relaxations and single points along a slip, in the DFT code, in which at least one calculation stopped for want of memory, 13 runs (21 atoms): 960 to 1,814 s each on 16 vCPUs (AMD EPYC 9755, Intel Xeon 6975P-C).", "PBEsol search for the perfect crystal's volume, in the DFT code (3 atoms): 7 s on 8 vCPUs (AMD EPYC).", "PBEsol single points on r²SCAN's structures, in the DFT code (21 atoms): 34 s on one H100.", "RPBE search for the perfect crystal's volume, in the DFT code (3 atoms): 8 s on 8 vCPUs (AMD EPYC).", "RPBE single points on r²SCAN's structures, in the DFT code (21 atoms): 33 s on one H100.", "LDA search for the perfect crystal's volume, in the DFT code (3 atoms): 5 s on 8 vCPUs (AMD EPYC).", "LDA single points on r²SCAN's structures, in the DFT code (21 atoms): 35 s on one H100."]}